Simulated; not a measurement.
{"series": "Adsorption of compounds of Mo on α-cristobalite SiO₂(101) with 2.4 OSiMe₃ and 2.4 OH per nm²", "what_changes": "the ligands", "about": "These values are gathered from the members' own records, and the series may have further members that aren't given here. A pair of members is compared in the methods that have both. The methods disagree on it if two put it in opposite orders, each by more than any stated margin, and it's otherwise too close to tell if one is within that margin. Signs are counted likewise. A percentage is null where the mean size is within the margin. Agreement between methods doesn't show that they're right.", "quantities": [{"quantity": "adsorption energy, in eV", "methods_and_checks": ["Plane-wave PAW DFT, with one adsorbate in a periodic slab's cell. A learned potential proposed the poses, r²SCAN+rVV10 relaxed the best, and the other functionals took its lowest structure, which they relaxed again on metals and left as it was elsewhere, so another form may be lower in them. Each value is for the lowest structure found in which the adsorbate stays whole, counted from the clean slab and the free adsorbate, and is negative for binding. A member that reacted in every start, or in effect in its lowest structure, is missing. Reactions weren't searched for and no barrier was calculated, so a member with no remark on a lower product may be only metastable too. Members can also differ in their cell, as each one's coverage shows, and unlike surfaces in their slab's thickness and in how fully they're ended."], "members": [{"member": "MoOCl4", "note": "0.6 per nm²; no bond to the surface, reaching below the outermost atoms; its class is unchecked against measurements", "r²SCAN+rVV10": -0.56, "rev-vdW-DF2": -0.48, "RPBE-D3": -0.55, "HSE06-D3": -0.68, "ωB97M-V": -0.61}, {"member": "MoCl5", "note": "0.6 per nm²; Mo bonded to the surface's O at 2.30 Å, hydrogen-bonded, reaching below the outermost atoms; its class is unchecked against measurements; its own record has a doubt", "r²SCAN+rVV10": -0.81, "rev-vdW-DF2": -0.57, "RPBE-D3": -0.45, "HSE06-D3": -0.91, "ωB97M-V": -0.94}, {"member": "MoF6", "note": "0.6 per nm²; no bond to the surface, reaching below the outermost atoms; its class is unchecked against measurements", "r²SCAN+rVV10": -0.4, "rev-vdW-DF2": -0.23, "RPBE-D3": -0.27, "HSE06-D3": -0.37, "ωB97M-V": -0.35}, {"member": "Mo(CO)6", "note": "0.6 per nm²; no bond to the surface, reaching below the outermost atoms; its class is unchecked against measurements", "r²SCAN+rVV10": -0.5, "rev-vdW-DF2": -0.41, "RPBE-D3": -0.51, "HSE06-D3": -0.55, "ωB97M-V": -0.54}, {"member": "Mo(C6H6)2", "note": "0.6 per nm²; no bond to the surface; its class is unchecked against measurements", "r²SCAN+rVV10": -0.53, "rev-vdW-DF2": -0.47, "RPBE-D3": -0.55, "HSE06-D3": -0.58, "ωB97M-V": -0.61}, {"member": "Mo(NMe2)4", "note": "0.6 per nm²; no bond to the surface, reaching below the outermost atoms; its class is unchecked against measurements", "r²SCAN+rVV10": -0.62, "rev-vdW-DF2": -0.55, "RPBE-D3": -0.66, "HSE06-D3": -0.71, "ωB97M-V": -0.71}, {"member": "Mo(NtBu)2(NMe2)2", "note": "0.6 per nm²; no bond to the surface, reaching below the outermost atoms; its class is unchecked against measurements", "r²SCAN+rVV10": -0.83, "rev-vdW-DF2": -0.72, "RPBE-D3": -0.84, "HSE06-D3": -0.9, "ωB97M-V": -0.98}], "agreement": {"margin": 0.05, "all methods": {"on_each_member's_sign": {"agree": 7, "disagree": 0}, "on_each_pair's_order": {"agree": 12, "disagree": 4, "too_close_to_tell": 5}}, "rev-vdW-DF2 against r²SCAN+rVV10": {"on_each_member's_sign": {"agree": 7, "disagree": 0}, "on_each_pair's_order": {"agree": 17, "disagree": 0, "too_close_to_tell": 4}, "mean_difference": 0.117, "mean_absolute_difference_as_percent_of_the_mean_size": 19.3, "mean_absolute_difference_in_changes_between_members_as_percent_of_their_mean_size": 38.5}, "RPBE-D3 against r²SCAN+rVV10": {"on_each_member's_sign": {"agree": 7, "disagree": 0}, "on_each_pair's_order": {"agree": 13, "disagree": 4, "too_close_to_tell": 4}, "mean_difference": 0.06, "mean_absolute_difference_as_percent_of_the_mean_size": 13.6, "mean_absolute_difference_in_changes_between_members_as_percent_of_their_mean_size": 76.0}, "HSE06-D3 against r²SCAN+rVV10": {"on_each_member's_sign": {"agree": 7, "disagree": 0}, "on_each_pair's_order": {"agree": 17, "disagree": 0, "too_close_to_tell": 4}, "mean_difference": -0.0643, "mean_absolute_difference_as_percent_of_the_mean_size": 12.0, "mean_absolute_difference_in_changes_between_members_as_percent_of_their_mean_size": 29.5}, "ωB97M-V against r²SCAN+rVV10": {"on_each_member's_sign": {"agree": 7, "disagree": 0}, "on_each_pair's_order": {"agree": 18, "disagree": 0, "too_close_to_tell": 3}, "mean_difference": -0.07, "mean_absolute_difference_as_percent_of_the_mean_size": 13.9, "mean_absolute_difference_in_changes_between_members_as_percent_of_their_mean_size": 41.0}}}]}